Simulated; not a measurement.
{"material": "R-3m CdCN₂(11-20) on P6₃/mmc BaAgSb(0001)", "family": "junctions of semiconductors and insulators", "design": {"substrate": "BaAgSb", "film": "CdCN2", "fit": 1}, "method": "One abrupt interface between two stoichiometric slabs in vacuum, at 0 K, with the film strained to the substrate. Indices are on the axes of each space group's standard setting. Each crystal was relaxed beforehand in r²SCAN+rVV10 in VASP. The learned potential PET-MAD ranked its faces and endings, and with D3 chose the arrangement, and but for magnetic metals and some other magnets set the film's thinning and inner displacements and each slab's far face, which DFT holds as they are. r²SCAN+rVV10 in our DFT code (PAW, 480 eV, dipole correction) relaxed up to 6 Å on each side of the interface, and the same atoms of each slab alone, for up to three pairs of endings. The values are those of the pair with the highest work of separation less the cost of its two cuts, which is the potential's less what the bare slabs gain in DFT. Band edges are those of the unstrained bulk crystals in HSE06, plus any spin–orbit shift from r²SCAN in VASP, lined up by the atoms' potentials in each slab's middle, and followed to the interface along any field there.", "check_against_measurements": {"summary": "The valence offsets were compared with published measurements on 103 pairs, whatever face was measured, and the conduction offsets on 40, many of them derived from measured gaps. They were 0.91 and 0.93 eV off (root mean square). Half of the valence offsets were within 0.38 eV, but 19 missed by over 1 eV, and the worst by 3.9 eV. Sorted afterwards, those with a face that is said to be made neutral by a partly filled plane, or with a warning of a field, did no better than predicting no change, and those with a gap of over 6 eV were about 1.2 eV off. The work and the dipole are unchecked. About a fifth of the library was added after this comparison: most of its magnets, ordered alloys and semimetals, every crystal of over 24 atoms, and those with Pr, Nd or a noble gas.", "properties": {"valence offset": {"bar": "missed, with a mean error in a change of 0.92 eV, against a bar of 0.35 and 1.76 for predicting no change", "least_change_taken_as_resolved": "0.95 eV"}, "conduction offset": {"bar": "missed, with a mean error in a change of 0.70 eV, against a bar of 0.35 and 1.42 for predicting no change", "least_change_taken_as_resolved": "0.95 eV"}}}, "known_limit": "Our DFT code often warns that a k-mesh, which is shifted off Γ, lacks the crystal's symmetry. For 107 bulk crystals with that warning, the HSE06 gaps were within 0.1 eV of VASP's. Its effect on the slabs is untested.", "warnings": ["Nothing tests how far the two crystals would react in time, or whether this interface could be grown. Other faces, endings or oxygen contents can give very different values."], "caution": "Some of these results are doubtful; see the notes after them.", "substrate": {"formula": "BaAgSb", "space_group": "P6_3/mmc", "lattice_lengths_A": [4.844, 4.844, 9.208], "face": "(0001)", "cells_in_the_ending": 2, "outer_planes_before_relaxing": "Ba, Ag₂Sb₂ at 2.3 Å", "on_the_relaxed_bare_face": "each element's outermost atom lies at a depth of 0.0 Å for Ba, 1.7 Å for Sb and 1.8 Å for Ag", "hse06_gap_eV": 0.35, "r2scan_rvv10_gap_without_spin_orbit_coupling_eV": 0.26, "spin_orbit_coupling_included": true, "bare_ionisation_energy_eV": 1.06, "bare_electron_affinity_eV": 0.71}, "film": {"formula": "CdCN2", "space_group": "R-3m", "lattice_lengths_A": [3.533, 3.533, 14.586], "face": "(11-20)", "cells_in_the_ending": 1, "outer_planes_before_relaxing": "CdCN₂, CdCN₂ at 1.8 Å", "on_the_relaxed_bare_face": "each element's outermost atom lies at a depth of 0.0 Å for C, 0.0 Å for N and 0.1 Å for Cd", "note": "The lattice lengths are the unstrained crystal's, and the bare levels the strained film's.", "hse06_gap_eV": 3.6, "r2scan_rvv10_gap_without_spin_orbit_coupling_eV": 2.73, "spin_orbit_coupling_included": true, "bare_ionisation_energy_eV": 5.46, "bare_electron_affinity_eV": 1.86}, "fit": "4 cells of CdCN₂(11-20) on 6 of BaAgSb(0001), with [4-40-1] along [11-20], in 121.9 Å² and 266 atoms; the film is strained by +2.8% and −0.4% in the plane and −0.6% along its normal", "values": {"valence_offset_eV": -1.87, "conduction_offset_eV": 1.37, "work_of_separation_J_per_m2": 1.32, "shortest_distance_across_A": 2.63, "interface_dipole_eV": 2.52, "alignment": "straddling (type I), with the lower conduction edge in BaAgSb and the higher valence edge in BaAgSb"}, "standard_errors": {}, "definitions": {"valence_offset_eV": "The film's valence edge less the substrate's.", "conduction_offset_eV": "The film's conduction edge less the substrate's.", "work_of_separation_J_per_m2": "The energy to part the interface into two relaxed slabs, with the film still strained.", "shortest_distance_across_A": "The shortest distance between an atom of the substrate and one of the film.", "interface_dipole_eV": "How far joining raises the film's levels against the substrate's, from where a common vacuum level puts them."}, "search": ["the learned potential PET-MAD, with D3's dispersion, relaxed 32 placings, and has a work of separation of 0.99 J/m² for this one", "BaAgSb(0001) is made neutral by a partly filled outer plane, and ends, before relaxing and in 2 cells of its face, in Ba, Ag₂Sb₂ at 2.3 Å", "CdCN₂ ends, before relaxing and in one cell of its face, in CdCN₂, CdCN₂ at 1.8 Å"], "other_endings": [], "bonding": "shortest distance across 2.63 Å (Cd–Ag, the film's atom first); contacts within 1.17 times their covalent radii and 0.7 Å of both atoms' shortest: Cd–Ag 3.3 per nm² at 2.63–3.21 Å, N–Ba 9.8 per nm² at 2.66–3.33 Å, Cd–Sb 4.9 per nm² at 2.81–3.09 Å, C–Ba 4.9 per nm² at 2.91–3.36 Å, Cd–Ba 0.8 per nm² at 3.35 Å", "structure": {"cell_A": [[-9.688, 0.0, 0.0], [-2.422, -12.585, 0.0], [0.0, 0.0, 56.0]], "symbols": "Ba Ag Sb Ag Sb Ba Ba Ag Sb Ag Sb Ba Ba Ag Sb Ag Sb Ba Ba Ag Sb Ag Sb Ba Ba Ag Sb Ag Sb Ba Ba Ag Sb Ag Sb Ba Ba Ag Sb Ag Sb Ba Ba Ag Sb Ag Sb Ba Ba Ag Sb Ag Sb Ba Ba Ag Sb Ag Sb Ba Ba Ag Sb Ag Sb Ba Ba Ag Sb Ag Sb Ba Ba Ag Sb Ag Sb Ba Ba Ag Sb Ag Sb Ba Ba Ag Sb Ag Sb Ba Cd C N N Cd C N N Cd C N N Cd C N N Cd C N N Cd C N N Cd C N N Cd C N N Cd C N N Cd C N N Cd C N N Cd C N N Cd C N N Cd C N N Cd C N N Cd C N N Cd C N N Cd C N N Cd C N N Cd C N N Cd C N N Cd C N N Cd C N N Cd C N N Cd C N N Cd C N N Cd C N N Cd C N N Cd C N N Cd C N N Cd C N N Cd C N N Cd C N N Cd C N N Cd C N N Cd C N N Cd C N N Cd C N N Cd C N N Cd C N N Cd C N N Cd C N N Cd C N N Cd C N N", "substrate_atoms": 90, "positions_from_the_learned_potential_A": [[-4.96, -8.46, 7.2], [-7.31, -7.02, 9.27], [-9.68, -5.59, 9.23], [-9.62, -11.15, 9.03], [-2.42, -9.79, 8.99], [-4.82, -8.38, 11.45], [-9.72, -8.4, 11.39], [-9.69, -5.59, 13.73], [-7.27, -6.99, 13.73], [-2.42, -9.79, 13.73], [-9.69, -11.19, 13.73], [-4.84, -8.39, 16.04], [-9.69, -8.39, 16.04], [-7.27, -6.99, 18.34], [-9.69, -5.59, 18.34], [-9.69, -11.19, 18.34], [-2.42, -9.79, 18.34], [-4.84, -8.39, 20.64], [-9.69, -8.39, 20.64], [-9.69, -5.59, 22.94], [-7.27, -6.99, 22.94], [-2.42, -9.79, 22.94], [-9.69, -11.19, 22.94], [-4.85, -8.39, 25.39], [-9.67, -8.44, 25.26], [-7.15, -6.82, 27.64], [-9.6, -5.65, 27.14], [-9.78, -11.25, 27.5], [-2.43, -9.8, 27.34], [-10.54, -9.09, 30.42], [-0.12, -0.07, 7.2], [-4.89, -11.21, 9.27], [-7.26, -9.78, 9.23], [-4.78, -2.76, 9.03], [-7.26, -1.4, 8.99], [-12.09, -12.57, 11.45], [-4.87, -0.01, 11.39], [-7.27, -9.79, 13.73], [-4.84, -11.19, 13.73], [-7.27, -1.4, 13.73], [-4.84, -2.8, 13.73], [0.0, 0.0, 16.04], [-4.84, 0.0, 16.04], [-4.84, -11.19, 18.34], [-7.27, -9.79, 18.34], [-4.84, -2.8, 18.34], [-7.27, -1.4, 18.34], [0.0, 0.0, 20.64], [-4.84, 0.0, 20.64], [-7.27, -9.79, 22.94], [-4.84, -11.19, 22.94], [-7.27, -1.4, 22.94], [-4.84, -2.8, 22.94], [-2.45, -12.57, 25.27], [-4.78, -0.02, 25.27], [-4.8, -11.2, 27.76], [-7.31, -9.8, 27.67], [-4.79, -2.96, 27.66], [-7.2, -1.45, 27.26], [-5.15, -0.2, 29.63], [-7.38, -4.26, 7.2], [-9.73, -2.82, 9.27], [-2.41, -1.39, 9.23], [-2.36, -6.95, 9.03], [-4.84, -5.59, 8.99], [-7.24, -4.18, 11.45], [-2.45, -4.21, 11.39], [-2.42, -1.4, 13.73], [-9.69, -2.8, 13.73], [-4.84, -5.59, 13.73], [-2.42, -6.99, 13.73], [-7.27, -4.2, 16.04], [-2.42, -4.2, 16.04], [-9.69, -2.8, 18.34], [-2.42, -1.4, 18.34], [-2.42, -6.99, 18.34], [-4.84, -5.59, 18.34], [-7.27, -4.2, 20.64], [-2.42, -4.2, 20.64], [-2.42, -1.4, 22.94], [-9.69, -2.8, 22.94], [-4.84, -5.59, 22.94], [-2.42, -6.99, 22.94], [-7.2, -4.2, 25.24], [-2.41, -4.2, 25.26], [-9.59, -2.77, 27.29], [-2.41, -1.39, 27.48], [-2.32, -7.04, 27.59], [-4.68, -5.69, 28.3], [-1.73, -4.12, 29.52], [-5.1, -12.45, 48.59], [-9.94, -12.45, 48.8], [-7.16, -1.04, 48.79], [-10.3, -11.27, 48.78], [-5.4, -1.44, 47.21], [-7.22, -10.88, 47.02], [-6.71, -11.99, 47.01], [-1.07, -0.32, 47.01], [-5.1, -12.45, 45.3], [-9.94, -12.45, 45.33], [-6.91, -0.93, 45.34], [-10.55, -11.38, 45.34], [-5.4, -1.44, 43.59], [-7.22, -10.87, 43.59], [-6.53, -11.89, 43.59], [-1.24, -0.42, 43.59], [-5.1, -12.45, 41.84], [-9.94, -12.45, 41.83], [-6.84, -0.88, 41.84], [-10.63, -11.43, 41.83], [-5.4, -1.44, 40.08], [-7.22, -10.87, 40.08], [-6.53, -11.89, 40.08], [-1.24, -0.42, 40.08], [-5.1, -12.45, 38.32], [-9.94, -12.45, 38.32], [-6.84, -0.88, 38.32], [-10.63, -11.43, 38.32], [-5.4, -1.44, 36.57], [-7.22, -10.87, 36.57], [-6.53, -11.89, 36.57], [-1.24, -0.42, 36.57], [-5.13, -12.43, 34.86], [-9.94, -12.42, 34.85], [-6.9, -0.9, 34.83], [-10.52, -11.34, 34.86], [-5.41, -1.36, 33.12], [-7.29, -10.78, 32.84], [-6.71, -11.88, 32.81], [-1.07, -0.34, 33.22], [-6.82, -8.4, 29.97], [-7.66, -0.06, 31.4], [-7.03, -1.12, 31.37], [-10.62, -11.57, 31.38], [-8.13, -3.01, 48.59], [-3.28, -3.01, 48.8], [-2.92, -4.19, 48.79], [-3.64, -1.83, 48.78], [-1.16, -4.59, 47.21], [-0.56, -1.44, 47.02], [-9.74, -2.55, 47.01], [-6.52, -3.47, 47.01], [-8.13, -3.01, 45.3], [-3.28, -3.01, 45.33], [-2.67, -4.08, 45.34], [-3.89, -1.94, 45.34], [-1.17, -4.58, 43.59], [-0.56, -1.44, 43.59], [-9.56, -2.46, 43.59], [-6.69, -3.56, 43.59], [-8.13, -3.01, 41.84], [-3.28, -3.01, 41.83], [-2.6, -4.03, 41.84], [-3.97, -1.99, 41.83], [-1.17, -4.58, 40.08], [-0.56, -1.44, 40.08], [-9.56, -2.46, 40.08], [-6.69, -3.56, 40.08], [-8.13, -3.01, 38.32], [-3.28, -3.01, 38.32], [-2.6, -4.03, 38.32], [-3.97, -1.99, 38.32], [-1.17, -4.58, 36.57], [-0.56, -1.44, 36.57], [-9.56, -2.46, 36.57], [-6.69, -3.56, 36.57], [-8.12, -3.01, 34.88], [-3.3, -2.98, 34.86], [-2.71, -4.06, 34.92], [-3.89, -1.9, 34.78], [-1.23, -4.61, 33.15], [-0.56, -1.45, 33.14], [-9.71, -2.54, 33.13], [-6.54, -3.52, 33.14], [-4.83, -12.29, 31.56], [-3.31, -2.78, 31.58], [-3.01, -3.95, 31.79], [-3.65, -1.63, 31.34], [-3.89, -6.15, 48.59], [-8.73, -6.16, 48.8], [-8.37, -7.33, 48.79], [-9.09, -4.98, 48.78], [-6.61, -7.73, 47.21], [-6.01, -4.58, 47.02], [-5.5, -5.7, 47.01], [-2.28, -6.62, 47.01], [-3.89, -6.16, 45.3], [-8.73, -6.16, 45.33], [-8.12, -7.22, 45.34], [-9.34, -5.09, 45.34], [-6.62, -7.73, 43.59], [-6.01, -4.58, 43.59], [-5.32, -5.6, 43.59], [-2.45, -6.71, 43.59], [-3.89, -6.16, 41.84], [-8.73, -6.16, 41.83], [-8.05, -7.17, 41.84], [-9.42, -5.14, 41.83], [-6.62, -7.73, 40.08], [-6.01, -4.58, 40.08], [-5.32, -5.6, 40.08], [-2.45, -6.71, 40.08], [-3.89, -6.16, 38.32], [-8.73, -6.16, 38.32], [-8.05, -7.17, 38.32], [-9.42, -5.14, 38.32], [-6.62, -7.73, 36.57], [-6.01, -4.58, 36.57], [-5.32, -5.6, 36.57], [-2.45, -6.71, 36.57], [-3.89, -6.14, 34.82], [-8.73, -6.14, 34.83], [-8.14, -7.22, 34.87], [-9.37, -5.09, 34.78], [-6.67, -7.73, 33.15], [-5.99, -4.6, 33.12], [-5.47, -5.71, 33.08], [-2.45, -6.6, 32.82], [-8.09, -3.0, 31.53], [-8.72, -5.87, 31.22], [-8.17, -6.95, 31.3], [-9.31, -4.78, 31.21], [-9.34, -9.3, 48.59], [-4.49, -9.3, 48.8], [-4.13, -10.48, 48.79], [-4.85, -8.13, 48.78], [-2.37, -10.88, 47.21], [-1.77, -7.73, 47.02], [-10.95, -8.84, 47.01], [-7.73, -9.76, 47.01], [-9.34, -9.3, 45.3], [-4.5, -9.3, 45.33], [-3.88, -10.37, 45.34], [-5.11, -8.23, 45.34], [-2.38, -10.88, 43.59], [-1.77, -7.73, 43.59], [-10.77, -8.75, 43.59], [-7.9, -9.86, 43.59], [-9.34, -9.3, 41.84], [-4.49, -9.3, 41.83], [-3.81, -10.32, 41.84], [-5.18, -8.28, 41.83], [-2.38, -10.88, 40.08], [-1.77, -7.73, 40.08], [-10.77, -8.75, 40.08], [-7.9, -9.86, 40.08], [-9.34, -9.3, 38.32], [-4.49, -9.3, 38.32], [-3.81, -10.32, 38.32], [-5.18, -8.28, 38.32], [-2.38, -10.88, 36.57], [-1.77, -7.73, 36.57], [-10.77, -8.75, 36.57], [-7.9, -9.86, 36.57], [-9.35, -9.28, 34.76], [-4.51, -9.3, 34.84], [-3.9, -10.37, 34.81], [-5.1, -8.22, 34.83], [-2.32, -10.86, 33.15], [-1.89, -7.68, 33.01], [-11.0, -8.74, 33.09], [-7.87, -9.71, 32.87], [-4.19, -6.04, 31.22], [-4.49, -9.32, 31.3], [-3.79, -10.34, 31.29], [-5.15, -8.28, 31.36]], "relaxed_positions_A": [[-4.96, -8.46, 7.2], [-7.31, -7.02, 9.27], [-9.68, -5.59, 9.23], [-9.62, -11.15, 9.03], [-2.42, -9.79, 8.99], [-4.82, -8.38, 11.45], [-9.72, -8.4, 11.39], [-9.69, -5.59, 13.73], [-7.27, -6.99, 13.73], [-2.42, -9.79, 13.73], [-9.69, -11.19, 13.73], [-4.84, -8.39, 16.04], [-9.69, -8.39, 16.04], [-7.27, -6.99, 18.34], [-9.69, -5.59, 18.34], [-9.69, -11.19, 18.34], [-2.42, -9.79, 18.34], [-4.84, -8.39, 20.64], [-9.69, -8.39, 20.64], [-9.69, -5.59, 22.94], [-7.27, -6.99, 22.94], [-2.42, -9.79, 22.94], [-9.69, -11.19, 22.94], [-4.87, -8.3, 25.33], [-9.7, -8.39, 25.24], [-7.41, -6.68, 27.38], [-9.8, -5.55, 27.13], [-9.77, -11.35, 27.67], [-2.37, -9.7, 27.39], [-9.92, -9.12, 30.42], [-0.12, -0.07, 7.2], [-4.89, -11.21, 9.27], [-7.26, -9.78, 9.23], [-4.78, -2.76, 9.03], [-7.26, -1.4, 8.99], [-12.09, -12.57, 11.45], [-4.87, -0.01, 11.39], [-7.27, -9.79, 13.73], [-4.84, -11.19, 13.73], [-7.27, -1.4, 13.73], [-4.84, -2.8, 13.73], [0.0, 0.0, 16.04], [-4.84, 0.0, 16.04], [-4.84, -11.19, 18.34], [-7.27, -9.79, 18.34], [-4.84, -2.8, 18.34], [-7.27, -1.4, 18.34], [0.0, 0.0, 20.64], [-4.84, 0.0, 20.64], [-7.27, -9.79, 22.94], [-4.84, -11.19, 22.94], [-7.27, -1.4, 22.94], [-4.84, -2.8, 22.94], [-2.4, -12.5, 25.21], [-4.83, -0.03, 25.31], [-4.89, -11.02, 27.41], [-7.37, -9.83, 27.53], [-4.64, -2.77, 27.86], [-7.21, -1.54, 27.6], [-4.12, 0.24, 30.26], [-7.38, -4.26, 7.2], [-9.73, -2.82, 9.27], [-2.41, -1.39, 9.23], [-2.36, -6.95, 9.03], [-4.84, -5.59, 8.99], [-7.24, -4.18, 11.45], [-2.45, -4.21, 11.39], [-2.42, -1.4, 13.73], [-9.69, -2.8, 13.73], [-4.84, -5.59, 13.73], [-2.42, -6.99, 13.73], [-7.27, -4.2, 16.04], [-2.42, -4.2, 16.04], [-9.69, -2.8, 18.34], [-2.42, -1.4, 18.34], [-2.42, -6.99, 18.34], [-4.84, -5.59, 18.34], [-7.27, -4.2, 20.64], [-2.42, -4.2, 20.64], [-2.42, -1.4, 22.94], [-9.69, -2.8, 22.94], [-4.84, -5.59, 22.94], [-2.42, -6.99, 22.94], [-7.2, -4.19, 25.2], [-2.55, -4.2, 25.29], [-9.64, -2.78, 26.98], [-2.24, -1.3, 27.6], [-2.4, -6.93, 27.81], [-4.84, -5.61, 28.08], [-0.44, -3.45, 30.05], [-5.35, -12.76, 48.2], [-10.19, -12.77, 48.41], [-7.41, -1.36, 48.4], [-10.55, -11.59, 48.39], [-5.65, -1.76, 46.82], [-7.47, -11.19, 46.63], [-6.97, -12.31, 46.62], [-1.32, -0.64, 46.62], [-5.35, -12.77, 44.91], [-10.2, -12.77, 44.94], [-7.16, -1.25, 44.95], [-10.81, -11.7, 44.95], [-5.66, -1.75, 43.2], [-7.47, -11.19, 43.2], [-6.79, -12.21, 43.2], [-1.5, -0.73, 43.2], [-5.35, -12.77, 41.45], [-10.2, -12.77, 41.45], [-7.09, -1.2, 41.45], [-10.88, -11.75, 41.45], [-5.66, -1.75, 39.69], [-7.47, -11.19, 39.69], [-6.79, -12.21, 39.69], [-1.5, -0.73, 39.69], [-5.35, -12.77, 37.94], [-10.2, -12.77, 37.94], [-7.09, -1.2, 37.94], [-10.88, -11.75, 37.94], [-5.66, -1.75, 36.18], [-7.47, -11.19, 36.18], [-6.79, -12.21, 36.18], [-1.5, -0.73, 36.18], [-5.32, -12.74, 34.43], [-10.22, -12.79, 34.45], [-7.22, -1.29, 34.49], [-10.79, -11.71, 34.41], [-5.64, -1.67, 32.87], [-7.55, -11.07, 32.8], [-6.97, -12.13, 32.98], [-1.4, -0.73, 32.78], [-6.27, -8.0, 29.35], [-7.68, 0.07, 31.0], [-6.71, -0.65, 31.11], [-11.06, -11.75, 30.84], [-8.38, -3.33, 48.2], [-3.53, -3.33, 48.41], [-3.17, -4.5, 48.4], [-3.89, -2.15, 48.39], [-1.42, -4.9, 46.82], [-0.81, -1.75, 46.63], [-9.99, -2.87, 46.62], [-6.77, -3.79, 46.62], [-8.38, -3.33, 44.91], [-3.54, -3.33, 44.94], [-2.92, -4.39, 44.95], [-4.15, -2.26, 44.95], [-1.42, -4.9, 43.2], [-0.81, -1.75, 43.2], [-9.81, -2.77, 43.2], [-6.95, -3.88, 43.2], [-8.38, -3.33, 41.45], [-3.54, -3.33, 41.45], [-2.85, -4.35, 41.45], [-4.22, -2.31, 41.45], [-1.42, -4.9, 39.69], [-0.81, -1.75, 39.69], [-9.81, -2.77, 39.69], [-6.95, -3.88, 39.69], [-8.38, -3.33, 37.94], [-3.54, -3.33, 37.94], [-2.85, -4.35, 37.94], [-4.22, -2.31, 37.94], [-1.42, -4.9, 36.18], [-0.81, -1.75, 36.18], [-9.81, -2.77, 36.18], [-6.95, -3.88, 36.18], [-8.39, -3.33, 34.35], [-3.54, -3.34, 34.5], [-2.92, -4.4, 34.52], [-4.15, -2.28, 34.49], [-1.4, -5.01, 32.85], [-0.84, -1.81, 32.79], [-9.96, -2.91, 32.73], [-6.86, -3.72, 32.19], [-2.87, -11.9, 29.16], [-3.58, -3.3, 31.08], [-2.81, -4.25, 31.11], [-4.35, -2.35, 30.99], [-4.14, -6.47, 48.2], [-8.98, -6.47, 48.41], [-8.62, -7.65, 48.4], [-9.34, -5.3, 48.39], [-6.86, -8.05, 46.82], [-6.26, -4.9, 46.63], [-5.76, -6.01, 46.62], [-2.53, -6.93, 46.62], [-4.14, -6.48, 44.91], [-8.99, -6.47, 44.94], [-8.37, -7.54, 44.95], [-9.6, -5.41, 44.95], [-6.87, -8.05, 43.2], [-6.26, -4.9, 43.2], [-5.58, -5.92, 43.2], [-2.71, -7.03, 43.2], [-4.14, -6.47, 41.45], [-8.99, -6.47, 41.45], [-8.3, -7.49, 41.45], [-9.67, -5.45, 41.45], [-6.87, -8.05, 39.69], [-6.26, -4.9, 39.69], [-5.58, -5.92, 39.69], [-2.71, -7.03, 39.69], [-4.14, -6.47, 37.94], [-8.99, -6.47, 37.94], [-8.3, -7.49, 37.94], [-9.67, -5.45, 37.94], [-6.87, -8.05, 36.18], [-6.26, -4.9, 36.18], [-5.58, -5.92, 36.18], [-2.71, -7.03, 36.18], [-4.19, -6.43, 34.42], [-8.94, -6.49, 34.47], [-8.35, -7.56, 34.41], [-9.53, -5.41, 34.51], [-6.76, -8.01, 32.71], [-6.24, -4.77, 32.4], [-5.62, -5.81, 32.61], [-2.74, -6.93, 32.67], [-6.47, -2.78, 30.06], [-8.78, -6.51, 31.01], [-7.84, -7.3, 30.85], [-9.8, -5.86, 31.12], [-9.59, -9.62, 48.2], [-4.74, -9.62, 48.41], [-4.38, -10.8, 48.4], [-5.1, -8.44, 48.39], [-2.63, -11.2, 46.82], [-2.02, -8.05, 46.63], [-11.21, -9.16, 46.62], [-7.98, -10.08, 46.62], [-9.59, -9.62, 44.91], [-4.75, -9.62, 44.94], [-4.14, -10.69, 44.95], [-5.36, -8.55, 44.95], [-2.63, -11.19, 43.2], [-2.02, -8.05, 43.2], [-11.02, -9.07, 43.2], [-8.16, -10.17, 43.2], [-9.59, -9.62, 41.45], [-4.75, -9.62, 41.45], [-4.06, -10.64, 41.45], [-5.43, -8.6, 41.45], [-2.63, -11.19, 39.69], [-2.02, -8.05, 39.69], [-11.02, -9.07, 39.69], [-8.16, -10.17, 39.69], [-9.59, -9.62, 37.94], [-4.75, -9.62, 37.94], [-4.06, -10.64, 37.94], [-5.43, -8.6, 37.94], [-2.63, -11.19, 36.18], [-2.02, -8.05, 36.18], [-11.02, -9.07, 36.18], [-8.16, -10.17, 36.18], [-9.61, -9.61, 34.38], [-4.73, -9.59, 34.45], [-4.1, -10.64, 34.45], [-5.36, -8.53, 34.45], [-2.71, -11.29, 32.68], [-2.19, -8.04, 32.74], [-11.31, -9.12, 32.77], [-8.14, -10.02, 32.51], [-4.04, -6.26, 30.85], [-4.6, -9.7, 30.96], [-4.24, -10.86, 30.86], [-5.01, -8.54, 31.1]], "largest_force_eV_per_A": 0.061}, "notes_on_the_results": {"warnings": ["BaAgSb's bare levels, and so the dipole, are those of its partly filled plane, and may be far from a real surface's. So may the line-up, where the crystals hardly bond.", "The joined cell has rearranged, moving an atom of Ba in BaAgSb by 2.1 Å and an atom of Cd in CdCN₂ by 4.0 Å, and another search could end elsewhere.", "The crystals have begun to react or mix, and the values include that. These atoms have lost at least half of their shortest bonds to their own crystal, and are bonded to the other: 2 Cd of CdCN₂ (from N to Ag)."]}, "run_times": ["structure search with the learned potential PET-MAD and D3 (266 atoms): 907 s on 16 vCPUs (Intel Xeon).", "r²SCAN+rVV10 potentials and edges of a bulk crystal in our DFT code, 2 runs (4 to 6 atoms): 4 to 6 s each on 16 vCPUs (AMD EPYC).", "HSE06 band edges of a bulk crystal in our DFT code, 2 runs (4 to 6 atoms): 6 to 11 s each on 16 vCPUs (AMD EPYC).", "r²SCAN+rVV10 relaxation of a slab in our DFT code, 4 runs (90 to 266 atoms): 101 to 3,866 s each on 16 vCPUs (AMD EPYC, Intel Xeon).", "r²SCAN+rVV10 single point of a slab in our DFT code, 3 runs (90 to 266 atoms): 53 to 652 s each on 16 vCPUs (AMD EPYC, Intel Xeon)."]}